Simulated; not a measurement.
{"property": "local vibrational modes of a defect", "host": "4H-SiC", "formula": "SiC", "defect": "B on a site of C paired with an interstitial O", "symbol": "B_C–O_i", "charge": "+1", "space_group_of_the_host": "P6_3mc", "series": ["Local modes of B on a site of C paired with another defect, in 4H-SiC", "Local modes of B_C–O_i in 4H-SiC, by charge", "Local modes of B_C–O_i(+1) across hosts"], "method": "Every value is calculated by DFT, and not measured, in the plane-wave PAW program VASP 6.6.1, and is in the meta-GGA r²SCAN unless it's under another method's name. The cell has 96 sites, on the lattice of r²SCAN in our DFT code, with one mean-value k-point, a cutoff of 500 eV and the PAW files B_GW, C_GW_new, O_GW_new and Si. Its charge has a uniform background, and its forces no correction for that. Each run began with a rough one in PBEsol, from neutral atoms, whose mismatch in charge can set off a BRMIX warning there. The form and spin that it starts from were the lowest at this charge in HSE06, in a search of many sites, shapes and spins in our DFT code, on an earlier build, in which this charge is stable for some Fermi levels. That leaves out states whose carrier spreads into the host's bands. Such a search misses a lower form in about 4% of cases. r²SCAN relaxed that start, and moved each light atom (O#2 and B#1) by ±0.02 Å along three axes. The other force constants began as the perfect supercell's in r²SCAN, with guessed springs for new bonds. Those that a local mode needs were then calculated, by further moves along it, until at least 95% of it lay along calculated moves. That analysis is by our own code. To compare methods, the screened hybrid HSE06 and the GGAs PBEsol and RPBE were each set to relax the defect in that cell, and to move it there along the highest of those modes, up to three (only the highest of a degenerate set), allowing for a small change in their shape. All keep that one lattice. Each method's own would change its values. There is no dispersion term, spin–orbit coupling, temperature or zero-point expansion of the lattice.", "lab_check": "For modes of heavier atoms, r²SCAN passed a check against 45 measured lines in semiconductors, with none in an oxide. It found no mode for one. Its harmonic values of the rest were 2.0% off on average and 9% at worst, and its changes between defects in one host were 8% off, with the right sign in 269 of the 270 that were over 3%. HSE06 was about 2% off, and PBEsol and RPBE 3 to 4% too low. Over both H and heavier atoms, 45 isotope shifts were 4.6% off. Most of the measured lines were read in abstracts, reviews and tables, and no mode in a gap of the host's bands was among them.", "known_error": "In 95 defects in oxides, nitrides and other crystals with wide gaps, a cell of about twice this size changed local modes by 0.5% on average and 2.6% at most, but for one that relaxed otherwise. A 2×2×2 k-mesh changed those of about 120 defects by 0.2% on average and 3% at most. Harder PAW files at 950 eV changed 115 defects' modes by 0.5% on average and 7% at most. Moving every atom changed three defects' by at most 0.2%. A mode near a band's edge can count as local in one cell and not in another, and one can be missed if it's weakly localised, above all in a gap, or if it lies mostly on a displaced neighbour. Under 1,000 cm⁻¹ HSE06's values, which come from its forces, are now and then rough. ", "definitions": "A local mode here lies outside the perfect crystal's phonon bands (over 1% above their top, or in a gap and 2.5% clear of them), and has at least 30% of its kinetic energy on the light atoms and their neighbours. The defect's other atoms may have modes of their own, which are given apart, and only where they were calculated and lie over 2% above the bands. The point group is that of the atoms within about 3 Å of the defect, to 0.05 Å. Modes that it makes degenerate are given as one, at their mean, since the cell's shape and its k-points can split them, and can lower the point group too. Wavenumbers are harmonic unless they're called anharmonic, and are for each element's commonest isotope. Whether a mode shows in infrared absorption or Raman scattering isn't calculated. A light atom's force constants and own wavenumbers are with every other atom held, along its three principal axes, and aren't lines of a spectrum. Its quartiles are those of the wavenumbers among which its kinetic energy along that axis is shared once all atoms move. Inside the host's bands these are rough, since they rest mostly on the perfect crystal's force constants, and are no sharp lines. A small v is a vacancy.", "structure_in_r²SCAN": {"shape": "One B lies 0.51 Å from a 4-fold site of C, with 1 O at 1.38 Å and 2 Si at 1.89 Å. One O lies 0.87 Å from a 4-fold site of C, with 1 B at 1.38 Å and 2 Si at 1.75 to 1.76 Å. Those two atoms are 1.38 Å apart.", "point_group": "Cs", "atoms_Å": {"B#1": "0.000 0.000 0.000", "O#2": "-0.001 1.139 -0.782", "Si#3": "0.000 2.492 0.322", "Si#4": "-0.001 0.569 -2.447", "Si#5": "1.726 -0.613 0.471", "Si#6": "-1.726 -0.616 0.470", "C#7": "-0.001 -1.284 -2.717"}, "largest_force_left_eV/Å": 0.004}, "electrons_in_r²SCAN": {"net_spin_μB": 0, "least_gap_within_one_spin_at_the_k_point_eV": 2.03, "energies_of_other_net_spins_above_it_unrelaxed_eV": {"2 μB": 1.44}}, "top_of_the_host's_phonon_bands_in_r²SCAN": "956 cm⁻¹, from the force constants of a perfect cell of 160 sites. Those lack the long-range field of the longest longitudinal optical waves, which may lie higher, or in a gap. Without that field a gap among the optical bands can also close, and a mode in it then isn't listed.", "local_modes": [{"r²SCAN_wavenumber_cm⁻¹": 1222, "degeneracy": 1, "lies": "28% above the host's phonon bands", "motion": "It mainly stretches O#2–B#1.", "shares_of_its_kinetic_energy": {"B#1": 0.61, "O#2": 0.36}, "moves_for_a_longest_of_1": {"B#1": "0.00 -0.82 0.57", "O#2": "0.00 0.53 -0.36", "Si#5": "-0.06 0.01 -0.01", "Si#6": "0.05 0.01 -0.01"}, "changes_of_bonds_with_those_moves": {"B#1–O#2": 1.64, "O#2–Si#3": -0.14, "O#2–Si#4": -0.13, "B#1–Si#5": -0.47, "B#1–Si#6": -0.46}, "direction_of_B#1's_move": "55° from the c axis", "isotopes_in_r²SCAN": [{"change": "¹⁸O in place of ¹⁶O at O#2", "wavenumber_cm⁻¹": 1198, "shift_cm⁻¹": -24.3}, {"change": "¹⁰B in place of ¹¹B at B#1", "wavenumber_cm⁻¹": 1259, "shift_cm⁻¹": 36.6}], "by_method_cm⁻¹": {"r²SCAN": 1222, "HSE06": 1252, "PBEsol": 1206, "RPBE": 1200}, "methods'_range_as_%_of_their_mean": 4.3}, {"r²SCAN_wavenumber_cm⁻¹": 1019, "degeneracy": 1, "lies": "7% above the host's phonon bands", "motion": "B#1 moves to and fro between Si#5 and Si#6, lengthening one distance as it shortens the other: an asymmetric stretch.", "shares_of_its_kinetic_energy": {"B#1": 0.75, "Si#5": 0.11, "Si#6": 0.11}, "moves_for_a_longest_of_1": {"B#1": "1.00 0.00 0.00", "Si#5": "-0.23 0.05 -0.04", "Si#6": "-0.23 -0.05 0.04"}, "changes_of_bonds_with_those_moves": {"B#1–Si#5": -1.15, "B#1–Si#6": 1.15}, "direction_of_B#1's_move": "90° from the c axis", "isotopes_in_r²SCAN": [{"change": "¹⁰B in place of ¹¹B at B#1", "wavenumber_cm⁻¹": 1056, "shift_cm⁻¹": 37.6}], "by_method_cm⁻¹": {"r²SCAN": 1019, "HSE06": 1023, "PBEsol": 990, "RPBE": 1004}, "methods'_range_as_%_of_their_mean": 3.3}, {"r²SCAN_wavenumber_cm⁻¹": 679, "degeneracy": 1, "lies": "in the gap between the host's phonon bands, from 627 to 740 cm⁻¹", "motion": "It mainly stretches Si#3–O#2.", "shares_of_its_kinetic_energy": {"C#7": 0.45, "O#2": 0.21, "Si#3": 0.05, "B#1": 0.02}, "moves_for_a_longest_of_1": {"B#1": "0.00 -0.02 0.22", "O#2": "0.00 -0.48 -0.35", "Si#3": "0.00 0.20 0.11", "Si#4": "0.00 -0.10 -0.01", "Si#5": "-0.08 0.05 -0.06", "Si#6": "0.08 0.05 -0.06", "C#7": "-0.02 0.21 0.98"}, "changes_of_bonds_with_those_moves": {"O#2–Si#3": 0.82, "O#2–Si#4": -0.44, "B#1–Si#5": -0.17, "B#1–Si#6": -0.17}, "direction_of_O#2's_move": "54° from the c axis", "isotopes_in_r²SCAN": [{"change": "¹⁸O in place of ¹⁶O at O#2", "wavenumber_cm⁻¹": 674, "shift_cm⁻¹": -5.3}, {"change": "¹⁰B in place of ¹¹B at B#1", "wavenumber_cm⁻¹": 680, "shift_cm⁻¹": 0.7}, {"change": "¹³C in place of ¹²C at C#7", "wavenumber_cm⁻¹": 671, "shift_cm⁻¹": -8.8}], "by_method_cm⁻¹": {"r²SCAN": 679, "HSE06": 683, "PBEsol": 666, "RPBE": 671}, "methods'_range_as_%_of_their_mean": 2.6}, {"r²SCAN_wavenumber_cm⁻¹": 655, "degeneracy": 1, "lies": "in the gap between the host's phonon bands, from 627 to 740 cm⁻¹", "shares_of_its_kinetic_energy": {"O#2": 0.32, "C#7": 0.19, "Si#4": 0.07, "Si#3": 0.07}, "moves_for_a_longest_of_1": {"O#2": "0.00 0.55 0.84", "Si#3": "0.00 -0.29 -0.17", "Si#4": "0.00 -0.09 -0.35", "Si#5": "0.01 0.10 0.10", "Si#6": "-0.01 0.10 0.10", "C#7": "-0.01 0.18 0.86"}, "changes_of_bonds_with_those_moves": {"O#2–Si#3": -1.29, "O#2–Si#4": 1.33}, "direction_of_O#2's_move": "33° from the c axis", "isotopes_in_r²SCAN": [{"change": "¹⁸O in place of ¹⁶O at O#2", "no_value": "It then mixes with other modes, or no longer counts as local."}, {"change": "¹³C in place of ¹²C at C#7", "wavenumber_cm⁻¹": 648, "shift_cm⁻¹": -7.0}]}], "light_atoms_in_r²SCAN": [{"atom": "O#2", "neighbours_Å": {"B#1": 1.382, "Si#3": 1.746, "Si#4": 1.759}, "principal_axes": [{"axis": "0.00 -0.83 0.55", "force_constant_eV/Å²": 41.0, "own_wavenumber_cm⁻¹": 834, "quartiles_cm⁻¹": [390, 630, 1220]}, {"axis": "0.00 0.55 0.83", "force_constant_eV/Å²": 23.2, "own_wavenumber_cm⁻¹": 629, "quartiles_cm⁻¹": [590, 660, 680]}, {"axis": "1.00 0.00 0.00", "force_constant_eV/Å²": 5.48, "own_wavenumber_cm⁻¹": 305, "quartiles_cm⁻¹": [200, 210, 350]}]}, {"atom": "B#1", "neighbours_Å": {"O#2": 1.382, "Si#5": 1.891, "Si#6": 1.892}, "principal_axes": [{"axis": "0.00 0.82 -0.58", "force_constant_eV/Å²": 40.2, "own_wavenumber_cm⁻¹": 997, "quartiles_cm⁻¹": [500, 1220, 1220]}, {"axis": "1.00 0.00 0.00", "force_constant_eV/Å²": 33.6, "own_wavenumber_cm⁻¹": 910, "quartiles_cm⁻¹": [930, 1020, 1020]}, {"axis": "0.00 -0.58 -0.82", "force_constant_eV/Å²": 8.38, "own_wavenumber_cm⁻¹": 455, "quartiles_cm⁻¹": [380, 470, 490]}]}], "bonds_by_method_Å": {"B#1–O#2": {"r²SCAN": 1.382, "HSE06": 1.377, "PBEsol": 1.386, "RPBE": 1.391}}, "host_crystal": {"primitive_cell_Å": ["3.0779 0.0000 0.0000", "-1.5390 2.6655 0.0000", "0.0000 0.0000 10.0772"], "supercell_matrices": {"96 sites": [[4, 2, 0], [-2, 2, 0], [1, 2, 1]]}}, "run_times": ["r²SCAN relaxation, force constants and local modes, in VASP, in the small cell (97 atoms): 3,952 s on 16 vCPUs (AMD EPYC).", "HSE06 relaxation and displacements, in VASP, in the small cell (97 atoms): 1,014 s on 32 vCPUs (AMD EPYC).", "PBEsol relaxation and displacements, in VASP, in the small cell (97 atoms): 383 s on 16 vCPUs (AMD EPYC).", "RPBE relaxation and displacements, in VASP, in the small cell (97 atoms): 296 s on 16 vCPUs (AMD EPYC).", "r²SCAN single point at another spin, in VASP, in the small cell (97 atoms): 159 s on 16 vCPUs (AMD EPYC)."]}